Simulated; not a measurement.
{"material": "R3m InSe(0001) on C2/m Al₂O₃(100)", "family": "junctions of semiconductors and insulators", "design": {"substrate": "Al2O3 C2/m", "film": "InSe R3m", "fit": 1}, "method": "One abrupt interface between two stoichiometric slabs in vacuum, at 0 K, with the film strained to the substrate. Indices are on the axes of each space group's standard setting. Each crystal was relaxed beforehand in r²SCAN+rVV10 in VASP. The learned potential PET-MAD ranked its faces and endings, and with D3 chose the arrangement, and but for magnetic metals and some other magnets set the film's thinning and inner displacements and each slab's far face, which DFT holds as they are. r²SCAN+rVV10 in our DFT code (PAW, 480 eV, dipole correction) relaxed up to 6 Å on each side of the interface, and the same atoms of each slab alone, for up to three pairs of endings. The values are those of the pair with the highest work of separation less the cost of its two cuts, which is the potential's less what the bare slabs gain in DFT. Band edges are those of the unstrained bulk crystals in HSE06, plus any spin–orbit shift from r²SCAN in VASP, lined up by the atoms' potentials in each slab's middle, and followed to the interface along any field there.", "check_against_measurements": {"summary": "The valence offsets were compared with published measurements on 103 pairs, whatever face was measured, and the conduction offsets on 40, many of them derived from measured gaps. They were 0.91 and 0.93 eV off (root mean square). Half of the valence offsets were within 0.38 eV, but 19 missed by over 1 eV, and the worst by 3.9 eV. Sorted afterwards, those with a face that is said to be made neutral by a partly filled plane, or with a warning of a field, did no better than predicting no change, and those with a gap of over 6 eV were about 1.2 eV off. The work and the dipole are unchecked. About a fifth of the library was added after this comparison: most of its magnets, ordered alloys and semimetals, every crystal of over 24 atoms, and those with Pr, Nd or a noble gas.", "properties": {"valence offset": {"bar": "missed, with a mean error in a change of 0.92 eV, against a bar of 0.35 and 1.76 for predicting no change", "least_change_taken_as_resolved": "0.95 eV"}, "conduction offset": {"bar": "missed, with a mean error in a change of 0.70 eV, against a bar of 0.35 and 1.42 for predicting no change", "least_change_taken_as_resolved": "0.95 eV"}}}, "known_limit": "Our DFT code often warns that a k-mesh, which is shifted off Γ, lacks the crystal's symmetry. For 107 bulk crystals with that warning, the HSE06 gaps were within 0.1 eV of VASP's. Its effect on the slabs is untested.", "warnings": ["Nothing tests how far the two crystals would react in time, or whether this interface could be grown. Other faces, endings or oxygen contents can give very different values."], "substrate": {"formula": "Al2O3", "space_group": "C2/m", "lattice_lengths_A": [11.754, 2.903, 5.61], "face": "(100)", "cells_in_the_ending": 1, "outer_planes_before_relaxing": "AlO₂, Al at 0.9 Å, O₂ at 2.0 Å", "on_the_relaxed_bare_face": "each element's outermost atom lies at a depth of 0.0 Å for O and 0.3 Å for Al", "hse06_gap_eV": 6.64, "r2scan_rvv10_gap_without_spin_orbit_coupling_eV": 5.57, "spin_orbit_coupling_included": false, "bare_ionisation_energy_eV": 7.94, "bare_electron_affinity_eV": 1.3}, "film": {"formula": "InSe", "space_group": "R3m", "lattice_lengths_A": [4.022, 4.022, 25.297], "face": "(0001)", "cells_in_the_ending": 1, "outer_planes_before_relaxing": "Se, In at 1.3 Å", "on_the_relaxed_bare_face": "each element's outermost atom lies at a depth of 0.0 Å for Se and 1.3 Å for In", "note": "The lattice lengths are the unstrained crystal's, and the bare levels the strained film's.", "hse06_gap_eV": 1.12, "r2scan_rvv10_gap_without_spin_orbit_coupling_eV": 0.8, "spin_orbit_coupling_included": true, "bare_ionisation_energy_eV": 5.65, "bare_electron_affinity_eV": 4.53}, "fit": "6 cells of InSe(0001) on 5 of Al₂O₃(100), with [1-210] along [02-1], in 81.4 Å² and 272 atoms; the film is strained by +1.0% and −4.1% in the plane and +1.1% along its normal", "values": {"valence_offset_eV": 2.23, "conduction_offset_eV": -3.28, "work_of_separation_J_per_m2": 0.27, "shortest_distance_across_A": 3.2, "interface_dipole_eV": -0.05, "alignment": "straddling (type I), with the lower conduction edge in InSe and the higher valence edge in InSe"}, "standard_errors": {}, "definitions": {"valence_offset_eV": "The film's valence edge less the substrate's.", "conduction_offset_eV": "The film's conduction edge less the substrate's.", "work_of_separation_J_per_m2": "The energy to part the interface into two relaxed slabs, with the film still strained.", "shortest_distance_across_A": "The shortest distance between an atom of the substrate and one of the film.", "interface_dipole_eV": "How far joining raises the film's levels against the substrate's, from where a common vacuum level puts them."}, "search": ["the learned potential PET-MAD, with D3's dispersion, relaxed 32 placings, and has a work of separation of 0.27 J/m² for this one", "Al₂O₃ ends, before relaxing and in one cell of its face, in AlO₂, Al at 0.9 Å, O₂ at 2.0 Å", "InSe ends, before relaxing and in one cell of its face, in Se, In at 1.3 Å"], "other_endings": [], "bonding": "shortest distance across 3.20 Å (Se–O, the film's atom first); contacts within 1.17 times their covalent radii and 0.7 Å of both atoms' shortest: none", "structure": {"cell_A": [[-5.806, 5.61, 0.0], [-8.709, -5.61, 0.0], [0.0, 0.0, 60.48]], "symbols": "O O Al Al O O Al Al O O O O Al Al O O Al Al O O O O Al Al O O Al Al O O O O Al Al O O Al Al O O O O Al Al O O Al Al O O O O Al Al O O Al Al O O O O Al Al O O Al Al O O O O Al Al O O Al Al O O O O Al Al O O Al Al O O O O Al Al O O Al Al O O O O Al Al O O Al Al O O O O Al Al O O Al Al O O O O Al Al O O Al Al O O O O Al Al O O Al Al O O O O Al Al O O Al Al O O O O Al Al O O Al Al O O O O Al Al O O Al Al O O O O Al Al O O Al Al O O O O Al Al O O Al Al O O O O Al Al O O Al Al O O Se In In Se Se In In Se Se In In Se Se In In Se Se In In Se Se In In Se Se In In Se Se In In Se Se In In Se Se In In Se Se In In Se Se In In Se Se In In Se Se In In Se Se In In Se Se In In Se Se In In Se Se In In Se", "substrate_atoms": 200, "positions_from_the_learned_potential_A": [[-10.16, 1.14, 6.96], [-4.35, -1.3, 6.99], [-5.81, -0.08, 7.22], [-10.16, 2.72, 7.8], [-5.81, -2.91, 8.81], [-5.8, -0.05, 9.04], [-4.35, -0.09, 10.01], [-5.8, -2.81, 10.7], [-4.35, -1.64, 10.79], [-10.16, 1.45, 10.89], [-5.81, -2.97, 12.64], [-8.71, 0.11, 12.77], [-10.16, 1.28, 12.81], [-5.81, -1.45, 13.58], [-4.35, -1.5, 14.56], [-10.16, 1.41, 14.67], [-11.61, 1.36, 15.65], [-4.35, -1.37, 16.42], [-5.81, -0.2, 16.46], [-8.71, 2.88, 16.59], [-4.35, -1.55, 18.34], [-10.16, 1.53, 18.47], [-5.81, -2.9, 18.51], [-4.35, -0.02, 19.28], [-5.81, -0.07, 20.26], [-5.81, -2.78, 20.37], [-10.16, 2.78, 21.35], [-11.61, 0.05, 22.12], [-10.16, 1.23, 22.16], [-4.35, -1.3, 22.29], [-5.81, -0.12, 24.05], [-8.71, 2.97, 24.16], [-4.35, -1.47, 24.24], [-11.6, 1.42, 24.93], [-10.16, 1.39, 25.92], [-4.35, -1.37, 26.13], [-2.9, -1.39, 27.14], [-10.16, 1.4, 27.74], [-8.71, 2.64, 27.97], [-8.71, 0.18, 27.99], [-7.26, 1.14, 6.96], [-7.26, 4.31, 6.99], [-2.9, -0.08, 7.22], [-7.26, 2.72, 7.8], [-8.71, 2.7, 8.81], [-2.9, -0.05, 9.04], [-1.45, -0.09, 10.01], [-8.71, 2.8, 10.7], [-7.26, 3.97, 10.79], [-7.26, 1.45, 10.89], [-8.71, 2.64, 12.64], [-5.81, 0.11, 12.77], [-7.26, 1.28, 12.81], [-2.9, -1.45, 13.58], [-7.26, 4.11, 14.56], [-7.26, 1.41, 14.67], [-8.71, 1.36, 15.65], [-7.26, 4.23, 16.42], [-2.9, -0.2, 16.46], [-5.81, 2.88, 16.59], [-7.26, 4.06, 18.34], [-7.26, 1.53, 18.47], [-8.71, 2.71, 18.51], [-1.45, -0.02, 19.28], [-2.9, -0.07, 20.26], [-8.71, 2.83, 20.37], [-7.26, 2.78, 21.35], [-8.71, 0.05, 22.12], [-7.26, 1.23, 22.16], [-7.26, 4.31, 22.29], [-2.91, -0.13, 24.04], [-5.81, 2.97, 24.15], [-7.26, 4.14, 24.23], [-8.7, 1.42, 24.95], [-7.26, 1.38, 25.92], [-7.26, 4.23, 26.12], [-5.8, 4.22, 27.11], [-7.25, 1.41, 27.75], [-5.79, 2.64, 27.95], [-5.8, 0.19, 27.99], [-4.35, 1.14, 6.96], [-13.06, -1.3, 6.99], [-5.81, 5.53, 7.22], [-4.35, 2.72, 7.8], [-5.81, 2.7, 8.81], [-5.8, 5.56, 9.04], [-13.06, -0.09, 10.01], [-5.8, 2.8, 10.7], [-4.35, 3.97, 10.79], [-4.35, 1.45, 10.89], [-5.81, 2.64, 12.64], [-2.9, 0.11, 12.77], [-4.35, 1.28, 12.81], [-5.81, 4.16, 13.58], [-4.35, 4.11, 14.56], [-4.35, 1.41, 14.67], [-5.81, 1.36, 15.65], [-13.06, -1.37, 16.42], [-5.81, 5.41, 16.46], [-11.61, -2.73, 16.59], [-4.35, 4.06, 18.34], [-4.35, 1.53, 18.47], [-5.81, 2.71, 18.51], [-13.06, -0.02, 19.28], [-5.81, 5.54, 20.26], [-5.81, 2.83, 20.37], [-4.35, 2.78, 21.35], [-5.81, 0.05, 22.12], [-4.35, 1.23, 22.16], [-13.06, -1.3, 22.29], [-5.81, 5.48, 24.04], [-11.61, -2.63, 24.15], [-4.36, 4.14, 24.23], [-5.81, 1.42, 24.94], [-4.35, 1.37, 25.89], [-13.06, -1.37, 26.1], [-11.61, -1.39, 27.1], [-4.35, 1.41, 27.71], [-2.9, 2.63, 27.91], [-2.89, 0.19, 27.98], [-1.45, 1.14, 6.96], [-10.16, -1.3, 6.99], [-11.61, -0.08, 7.22], [-10.16, -2.89, 7.8], [-2.9, 2.7, 8.81], [-11.61, -0.05, 9.04], [-10.16, -0.09, 10.01], [-2.9, 2.8, 10.7], [-10.16, -1.64, 10.79], [-10.16, -4.16, 10.89], [-2.9, 2.64, 12.64], [-8.71, -5.5, 12.77], [-1.45, 1.28, 12.81], [-11.61, -1.45, 13.58], [-10.16, -1.5, 14.56], [-10.16, -4.2, 14.67], [-2.9, 1.36, 15.65], [-10.16, -1.37, 16.42], [-11.61, -0.2, 16.46], [-8.71, -2.73, 16.59], [-10.16, -1.55, 18.34], [-10.16, -4.08, 18.47], [-2.9, 2.71, 18.51], [-10.16, -0.02, 19.28], [-11.61, -0.07, 20.26], [-11.61, -2.78, 20.37], [-10.16, -2.83, 21.35], [-2.9, 0.05, 22.12], [-1.45, 1.23, 22.16], [-10.16, -1.3, 22.29], [-11.61, -0.12, 24.04], [-8.71, -2.63, 24.15], [-10.16, -1.46, 24.23], [-2.9, 1.42, 24.92], [-1.45, 1.38, 25.88], [-10.15, -1.36, 26.11], [-8.71, -1.39, 27.13], [-10.16, -4.2, 27.69], [-8.71, -2.98, 27.94], [-8.7, -5.42, 27.94], [-7.26, -4.47, 6.96], [-7.26, -1.3, 6.99], [-8.71, -0.08, 7.22], [-7.26, -2.89, 7.8], [-8.71, -2.91, 8.81], [-8.71, -0.05, 9.04], [-7.26, -0.09, 10.01], [-8.71, -2.81, 10.7], [-7.26, -1.64, 10.79], [-7.26, -4.16, 10.89], [-8.71, -2.97, 12.64], [-11.61, 0.11, 12.77], [-7.26, -4.33, 12.81], [-8.71, -1.45, 13.58], [-7.26, -1.5, 14.56], [-7.26, -4.2, 14.67], [-8.71, -4.25, 15.65], [-7.26, -1.37, 16.42], [-8.71, -0.2, 16.46], [-5.81, -2.73, 16.59], [-7.26, -1.55, 18.34], [-7.26, -4.08, 18.47], [-8.71, -2.9, 18.51], [-7.26, -0.02, 19.28], [-8.71, -0.07, 20.26], [-8.71, -2.78, 20.37], [-7.26, -2.83, 21.35], [-8.71, -5.56, 22.12], [-7.26, -4.38, 22.16], [-7.26, -1.3, 22.29], [-8.71, -0.12, 24.05], [-5.8, -2.63, 24.15], [-7.25, -1.46, 24.24], [-8.7, -4.19, 24.92], [-7.25, -4.22, 25.89], [-7.25, -1.37, 26.13], [-5.8, -1.39, 27.14], [-7.26, -4.2, 27.7], [-5.81, -2.98, 27.97], [-11.62, 0.18, 27.95], [-7.63, 3.94, 53.52], [-2.51, 0.51, 52.22], [-2.52, 0.5, 49.42], [-12.48, -0.74, 48.12], [-2.48, 0.5, 44.99], [-0.27, -0.13, 43.68], [-0.27, -0.12, 40.9], [-2.48, 0.5, 39.59], [-0.23, -0.13, 36.46], [-9.62, -3.56, 35.17], [-4.78, 1.1, 32.37], [-0.23, -0.13, 31.1], [-5.69, -2.61, 53.52], [-6.38, -0.43, 52.22], [-6.39, -0.44, 49.42], [-7.64, 3.93, 48.12], [-6.36, -0.44, 44.99], [-4.14, -1.07, 43.68], [-4.14, -1.06, 40.9], [-6.35, -0.43, 39.59], [-4.1, -1.06, 36.46], [-4.79, 1.11, 35.16], [-8.64, 0.17, 32.38], [-4.1, -1.06, 31.04], [-9.56, -3.54, 53.52], [-10.25, -1.36, 52.22], [-10.27, -1.37, 49.42], [-5.71, -2.61, 48.12], [-10.23, -1.37, 44.99], [-8.01, -2.0, 43.68], [-8.01, -1.99, 40.9], [-10.22, -1.37, 39.59], [-7.97, -2.0, 36.46], [-8.66, 0.18, 35.16], [-12.53, -0.75, 32.38], [-7.96, -2.0, 31.07], [-4.72, 1.13, 53.52], [-5.41, 3.31, 52.22], [-5.43, 3.3, 49.42], [-9.58, -3.55, 48.12], [-5.39, 3.3, 44.99], [-3.17, 2.67, 43.68], [-3.17, 2.68, 40.9], [-5.38, 3.31, 39.59], [-3.13, 2.68, 36.46], [-12.53, -0.75, 35.16], [-7.72, 3.92, 32.36], [-3.12, 2.68, 31.1], [-8.59, 0.2, 53.52], [-9.28, 2.38, 52.22], [-9.3, 2.37, 49.42], [-4.74, 1.13, 48.12], [-9.26, 2.37, 44.99], [-7.04, 1.74, 43.68], [-7.04, 1.75, 40.9], [-9.25, 2.37, 39.59], [-7.0, 1.74, 36.46], [-7.69, 3.92, 35.15], [-5.75, -2.6, 32.37], [-7.0, 1.74, 31.08], [-12.46, -0.74, 53.52], [-7.35, -4.17, 52.22], [-7.36, -4.18, 49.42], [-8.61, 0.19, 48.12], [-7.32, -4.18, 44.99], [-10.91, 0.8, 43.68], [-10.91, 0.81, 40.9], [-7.32, -4.17, 39.59], [-10.87, 0.81, 36.46], [-5.75, -2.62, 35.16], [-9.61, -3.55, 32.39], [-10.85, 0.83, 31.11]], "relaxed_positions_A": [[-10.16, 1.14, 6.96], [-4.35, -1.3, 6.99], [-5.81, -0.08, 7.22], [-10.16, 2.72, 7.8], [-5.81, -2.91, 8.81], [-5.8, -0.05, 9.04], [-4.35, -0.09, 10.01], [-5.8, -2.81, 10.7], [-4.35, -1.64, 10.79], [-10.16, 1.45, 10.89], [-5.81, -2.97, 12.64], [-8.71, 0.11, 12.77], [-10.16, 1.28, 12.81], [-5.81, -1.45, 13.58], [-4.35, -1.5, 14.56], [-10.16, 1.41, 14.67], [-11.61, 1.36, 15.65], [-4.35, -1.37, 16.42], [-5.81, -0.2, 16.46], [-8.71, 2.88, 16.59], [-4.35, -1.55, 18.34], [-10.16, 1.53, 18.47], [-5.81, -2.9, 18.51], [-4.35, -0.02, 19.28], [-5.81, -0.07, 20.26], [-5.81, -2.78, 20.37], [-10.16, 2.78, 21.35], [-11.61, 0.05, 22.12], [-10.16, 1.23, 22.16], [-4.35, -1.3, 22.29], [-5.81, -0.12, 24.05], [-8.71, 2.97, 24.17], [-4.35, -1.47, 24.24], [-11.6, 1.42, 24.94], [-10.16, 1.38, 25.92], [-4.36, -1.37, 26.13], [-2.9, -1.39, 27.14], [-10.16, 1.4, 27.75], [-8.71, 2.64, 27.97], [-8.71, 0.18, 27.99], [-7.26, 1.14, 6.96], [-7.26, 4.31, 6.99], [-2.9, -0.08, 7.22], [-7.26, 2.72, 7.8], [-8.71, 2.7, 8.81], [-2.9, -0.05, 9.04], [-1.45, -0.09, 10.01], [-8.71, 2.8, 10.7], [-7.26, 3.97, 10.79], [-7.26, 1.45, 10.89], [-8.71, 2.64, 12.64], [-5.81, 0.11, 12.77], [-7.26, 1.28, 12.81], [-2.9, -1.45, 13.58], [-7.26, 4.11, 14.56], [-7.26, 1.41, 14.67], [-8.71, 1.36, 15.65], [-7.26, 4.23, 16.42], [-2.9, -0.2, 16.46], [-5.81, 2.88, 16.59], [-7.26, 4.06, 18.34], [-7.26, 1.53, 18.47], [-8.71, 2.71, 18.51], [-1.45, -0.02, 19.28], [-2.9, -0.07, 20.26], [-8.71, 2.83, 20.37], [-7.26, 2.78, 21.35], [-8.71, 0.05, 22.12], [-7.26, 1.23, 22.16], [-7.26, 4.31, 22.29], [-2.9, -0.13, 24.05], [-5.81, 2.97, 24.16], [-7.26, 4.14, 24.24], [-8.71, 1.42, 24.96], [-7.26, 1.38, 25.93], [-7.26, 4.23, 26.12], [-5.8, 4.22, 27.12], [-7.25, 1.41, 27.76], [-5.79, 2.64, 27.95], [-5.8, 0.19, 27.99], [-4.35, 1.14, 6.96], [-13.06, -1.3, 6.99], [-5.81, 5.53, 7.22], [-4.35, 2.72, 7.8], [-5.81, 2.7, 8.81], [-5.8, 5.56, 9.04], [-13.06, -0.09, 10.01], [-5.8, 2.8, 10.7], [-4.35, 3.97, 10.79], [-4.35, 1.45, 10.89], [-5.81, 2.64, 12.64], [-2.9, 0.11, 12.77], [-4.35, 1.28, 12.81], [-5.81, 4.16, 13.58], [-4.35, 4.11, 14.56], [-4.35, 1.41, 14.67], [-5.81, 1.36, 15.65], [-13.06, -1.37, 16.42], [-5.81, 5.41, 16.46], [-11.61, -2.73, 16.59], [-4.35, 4.06, 18.34], [-4.35, 1.53, 18.47], [-5.81, 2.71, 18.51], [-13.06, -0.02, 19.28], [-5.81, 5.54, 20.26], [-5.81, 2.83, 20.37], [-4.35, 2.78, 21.35], [-5.81, 0.05, 22.12], [-4.35, 1.23, 22.16], [-13.06, -1.3, 22.29], [-5.81, 5.48, 24.04], [-11.61, -2.63, 24.16], [-4.36, 4.14, 24.23], [-5.81, 1.42, 24.95], [-4.35, 1.37, 25.9], [-13.06, -1.37, 26.1], [-11.61, -1.39, 27.11], [-4.35, 1.41, 27.72], [-2.9, 2.63, 27.9], [-2.89, 0.19, 27.98], [-1.45, 1.14, 6.96], [-10.16, -1.3, 6.99], [-11.61, -0.08, 7.22], [-10.16, -2.89, 7.8], [-2.9, 2.7, 8.81], [-11.61, -0.05, 9.04], [-10.16, -0.09, 10.01], [-2.9, 2.8, 10.7], [-10.16, -1.64, 10.79], [-10.16, -4.16, 10.89], [-2.9, 2.64, 12.64], [-8.71, -5.5, 12.77], [-1.45, 1.28, 12.81], [-11.61, -1.45, 13.58], [-10.16, -1.5, 14.56], [-10.16, -4.2, 14.67], [-2.9, 1.36, 15.65], [-10.16, -1.37, 16.42], [-11.61, -0.2, 16.46], [-8.71, -2.73, 16.59], [-10.16, -1.55, 18.34], [-10.16, -4.08, 18.47], [-2.9, 2.71, 18.51], [-10.16, -0.02, 19.28], [-11.61, -0.07, 20.26], [-11.61, -2.78, 20.37], [-10.16, -2.83, 21.35], [-2.9, 0.05, 22.12], [-1.45, 1.23, 22.16], [-10.16, -1.3, 22.29], [-11.61, -0.12, 24.05], [-8.7, -2.63, 24.16], [-10.16, -1.46, 24.24], [-2.91, 1.42, 24.93], [-1.45, 1.38, 25.89], [-10.15, -1.36, 26.11], [-8.71, -1.38, 27.14], [-10.16, -4.2, 27.7], [-8.72, -2.98, 27.94], [-8.71, -5.42, 27.93], [-7.26, -4.47, 6.96], [-7.26, -1.3, 6.99], [-8.71, -0.08, 7.22], [-7.26, -2.89, 7.8], [-8.71, -2.91, 8.81], [-8.71, -0.05, 9.04], [-7.26, -0.09, 10.01], [-8.71, -2.81, 10.7], [-7.26, -1.64, 10.79], [-7.26, -4.16, 10.89], [-8.71, -2.97, 12.64], [-11.61, 0.11, 12.77], [-7.26, -4.33, 12.81], [-8.71, -1.45, 13.58], [-7.26, -1.5, 14.56], [-7.26, -4.2, 14.67], [-8.71, -4.25, 15.65], [-7.26, -1.37, 16.42], [-8.71, -0.2, 16.46], [-5.81, -2.73, 16.59], [-7.26, -1.55, 18.34], [-7.26, -4.08, 18.47], [-8.71, -2.9, 18.51], [-7.26, -0.02, 19.28], [-8.71, -0.07, 20.26], [-8.71, -2.78, 20.37], [-7.26, -2.83, 21.35], [-8.71, -5.56, 22.12], [-7.26, -4.38, 22.16], [-7.26, -1.3, 22.29], [-8.71, -0.12, 24.05], [-5.8, -2.63, 24.16], [-7.25, -1.46, 24.24], [-8.7, -4.19, 24.93], [-7.25, -4.22, 25.89], [-7.25, -1.37, 26.13], [-5.81, -1.39, 27.15], [-7.26, -4.2, 27.71], [-5.81, -2.98, 27.96], [-11.63, 0.18, 27.95], [-7.62, 3.94, 53.53], [-2.51, 0.51, 52.22], [-2.52, 0.5, 49.43], [-12.47, -0.74, 48.13], [-2.48, 0.5, 45.0], [-0.27, -0.13, 43.69], [-0.26, -0.12, 40.9], [-2.48, 0.5, 39.6], [-0.22, -0.13, 36.47], [-9.62, -3.56, 35.18], [-4.78, 1.1, 32.38], [-0.23, -0.13, 31.11], [-5.69, -2.61, 53.53], [-6.38, -0.43, 52.22], [-6.39, -0.43, 49.43], [-7.64, 3.93, 48.13], [-6.35, -0.44, 45.0], [-4.14, -1.06, 43.69], [-4.13, -1.06, 40.9], [-6.35, -0.43, 39.6], [-4.09, -1.06, 36.47], [-4.79, 1.11, 35.17], [-8.64, 0.17, 32.39], [-4.1, -1.06, 31.05], [-9.56, -3.54, 53.53], [-10.25, -1.36, 52.22], [-10.26, -1.37, 49.43], [-5.7, -2.61, 48.13], [-10.22, -1.37, 45.0], [-8.01, -2.0, 43.69], [-8.0, -1.99, 40.9], [-10.22, -1.36, 39.6], [-7.96, -2.0, 36.47], [-8.65, 0.18, 35.17], [-12.53, -0.75, 32.39], [-7.96, -2.0, 31.08], [-4.72, 1.13, 53.53], [-5.41, 3.31, 52.22], [-5.42, 3.31, 49.43], [-9.57, -3.55, 48.13], [-5.38, 3.3, 45.0], [-3.17, 2.68, 43.69], [-3.16, 2.68, 40.9], [-5.38, 3.31, 39.6], [-3.13, 2.68, 36.47], [-12.52, -0.75, 35.17], [-7.72, 3.92, 32.37], [-3.13, 2.68, 31.11], [-8.59, 0.2, 53.53], [-9.28, 2.38, 52.22], [-9.29, 2.37, 49.43], [-4.73, 1.13, 48.13], [-9.25, 2.37, 45.0], [-7.04, 1.74, 43.69], [-7.04, 1.75, 40.9], [-9.25, 2.37, 39.6], [-7.0, 1.74, 36.47], [-7.69, 3.92, 35.16], [-5.75, -2.6, 32.39], [-7.0, 1.74, 31.08], [-12.46, -0.74, 53.53], [-7.34, -4.17, 52.22], [-7.36, -4.17, 49.43], [-8.6, 0.19, 48.13], [-7.32, -4.18, 45.0], [-10.91, 0.81, 43.69], [-10.91, 0.81, 40.9], [-7.31, -4.17, 39.6], [-10.87, 0.81, 36.47], [-5.75, -2.62, 35.17], [-9.61, -3.55, 32.4], [-10.85, 0.82, 31.11]], "largest_force_eV_per_A": 0.037}, "run_times": ["structure search with the learned potential PET-MAD and D3 (272 atoms): 672 s on 16 vCPUs (AMD EPYC).", "r²SCAN+rVV10 potentials and edges of a bulk crystal in our DFT code, 2 runs (4 to 10 atoms): 5 to 8 s each on 16 vCPUs (Intel Xeon).", "HSE06 band edges of a bulk crystal in our DFT code, 2 runs (4 to 10 atoms): 13 to 27 s each on 16 vCPUs (AMD EPYC, Intel Xeon).", "r²SCAN+rVV10 relaxation of a slab in our DFT code, 3 runs (72 to 272 atoms): 20 to 694 s each on 16 vCPUs (AMD EPYC, Intel Xeon).", "r²SCAN+rVV10 single point of a slab in our DFT code, 3 runs (72 to 272 atoms): 27 to 447 s each on 16 vCPUs (AMD EPYC)."]}